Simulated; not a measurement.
{"formula": "Sc8Te", "space_group": "P-62m", "property": "magnetic ground state among collinear orders", "method": {"name": "r²SCAN", "program": "dft", "known_error": "On metals with no moment on V to Ni or in an f shell in our tests, it told rightly whether a magnet has a net moment or is an antiferromagnet in 4 of 7, gave moments to 7 of 18 that have no magnetic order, and made weak magnets' moments several times too large. Its competing phases and elements may have used one too. Put on one zero, their energies agreed within 0.13 meV per atom in nine of ten, but about one magnetic run in fifty ended in another state."}, "notes": ["The values leave out spin–orbit coupling."], "structure": {"cell": {"a": 8.477, "c": 3.535}, "sites": [["Sc", "2c", "1/3", "2/3", 0], ["Sc", "3f", 0.2801, 0, 0], ["Sc", "3g", 0.6141, 0, 0.5], ["Te", "1b", 0, 0, 0.5]], "relaxed_in": "r²SCAN", "starting_structure": "a guess, made by putting other elements into another crystal's structure, and relaxing or resizing it with learned potentials"}, "values": {"magnetic_order": "none", "kind_of_order_is_decided_in_this_method": true, "net_moment_μB_per_formula_unit": 0.0}, "ground_state": {"method": "r²SCAN", "program": "dft", "energy_above_hull_meV_per_atom": 12}, "notes_on_the_results": {"notes": ["No lower state came from starting with parallel or opposed spins."]}}